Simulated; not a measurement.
{"step": "CH2NH2* → CHNH2* + H*", "face": "NiAl(110)", "method": "r²SCAN+rVV10 single points in two plane-wave PAW programs, our DFT code and VASP 6.6.1 (at 600 eV, mostly on its GW or hard potentials, with real-space projectors and from a rough start in RPBE), on a saddle and the minima on its two sides, as rev-vdW-DF2 made them from a learned potential's path. They share the slab of 64 atoms, the k-mesh and the smearing. Both values are without spin, so that they can be compared. rev-vdW-DF2 found no moment at the saddle, though r²SCAN may have a lower, magnetic state. The minima needn't be the lowest states of the reactants and products, and a star marks what is adsorbed. This tests the programs, and says nothing of the functional's own error.", "bonded": {"before": "C to 1 Al and 1 Ni; N to 1 Al", "top": "C to 1 Al and 1 Ni; H to 1 Ni; N to 1 Al", "after": "C to 1 Al and 1 Ni; H to 1 Al and 2 Ni; N to 1 Al"}, "top_above_the_minimum_before_it_eV": {"our DFT code": 0.602, "VASP": 0.602, "difference": "0.000 eV, 0.0% of their mean size"}, "top_above_the_minimum_after_it_eV": {"our DFT code": 0.402, "VASP": 0.409, "difference": "0.007 eV, 1.7% of their mean size"}, "run_times": ["r²SCAN+rVV10 single point on a slab in our DFT code, with a search for lower electronic states, 3 runs (70 atoms): 98 to 140 s each on 16 vCPUs (AMD EPYC)."]}